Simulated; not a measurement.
{"material": "F-43m BAs(110) on R-3m CuAlO₂(01-12)", "family": "junctions of semiconductors and insulators", "design": {"substrate": "CuAlO2", "film": "BAs", "fit": 1}, "method": "One abrupt interface between two stoichiometric slabs in vacuum, at 0 K, with the film strained to the substrate. Indices are on the axes of each space group's standard setting. Each crystal was relaxed beforehand in r²SCAN+rVV10 in VASP. The learned potential PET-MAD ranked its faces and endings, and with D3 chose the arrangement, and but for magnetic metals and some other magnets set the film's thinning and inner displacements and each slab's far face, which DFT holds as they are. r²SCAN+rVV10 in our DFT code (PAW, 480 eV, dipole correction) relaxed up to 6 Å on each side of the interface, and the same atoms of each slab alone, for up to three pairs of endings. The values are those of the pair with the highest work of separation less the cost of its two cuts, which is the potential's less what the bare slabs gain in DFT. Band edges are those of the unstrained bulk crystals in HSE06, plus any spin–orbit shift from r²SCAN in VASP, lined up by the atoms' potentials in each slab's middle, and followed to the interface along any field there.", "check_against_measurements": {"summary": "The valence offsets were compared with published measurements on 103 pairs, whatever face was measured, and the conduction offsets on 40, many of them derived from measured gaps. They were 0.91 and 0.93 eV off (root mean square). Half of the valence offsets were within 0.38 eV, but 19 missed by over 1 eV, and the worst by 3.9 eV. Sorted afterwards, those with a face that is said to be made neutral by a partly filled plane, or with a warning of a field, did no better than predicting no change, and those with a gap of over 6 eV were about 1.2 eV off. The work and the dipole are unchecked. About a fifth of the library was added after this comparison: most of its magnets, ordered alloys and semimetals, every crystal of over 24 atoms, and those with Pr, Nd or a noble gas.", "properties": {"valence offset": {"bar": "missed, with a mean error in a change of 0.92 eV, against a bar of 0.35 and 1.76 for predicting no change", "least_change_taken_as_resolved": "0.95 eV"}, "conduction offset": {"bar": "missed, with a mean error in a change of 0.70 eV, against a bar of 0.35 and 1.42 for predicting no change", "least_change_taken_as_resolved": "0.95 eV"}}}, "known_limit": "Our DFT code often warns that a k-mesh, which is shifted off Γ, lacks the crystal's symmetry. For 107 bulk crystals with that warning, the HSE06 gaps were within 0.1 eV of VASP's. Its effect on the slabs is untested.", "warnings": ["Nothing tests how far the two crystals would react in time, or whether this interface could be grown. Other faces, endings or oxygen contents can give very different values."], "caution": "Some of these results are doubtful; see the notes after them.", "substrate": {"formula": "CuAlO2", "space_group": "R-3m", "lattice_lengths_A": [2.834, 2.834, 16.945], "face": "(01-12)", "cells_in_the_ending": 1, "outer_planes_before_relaxing": "O, CuAl at 0.5 Å, O at 1.0 Å, O at 2.4 Å", "on_the_relaxed_bare_face": "each element's outermost atom lies at a depth of 0.0 Å for O, 0.5 Å for Cu and 0.6 Å for Al", "hse06_gap_eV": 3.5, "r2scan_rvv10_gap_without_spin_orbit_coupling_eV": 2.24, "spin_orbit_coupling_included": true, "bare_ionisation_energy_eV": 5.93, "bare_electron_affinity_eV": 2.43}, "film": {"formula": "BAs", "space_group": "F-43m", "lattice_lengths_A": [4.78, 4.78, 4.78], "face": "(110)", "cells_in_the_ending": 1, "outer_planes_before_relaxing": "BAs, BAs at 1.7 Å", "on_the_relaxed_bare_face": "each element's outermost atom lies at a depth of 0.0 Å for As and 0.5 Å for B", "note": "The lattice lengths are the unstrained crystal's, and the bare levels the strained film's.", "hse06_gap_eV": 1.75, "r2scan_rvv10_gap_without_spin_orbit_coupling_eV": 1.34, "spin_orbit_coupling_included": true, "bare_ionisation_energy_eV": 5.55, "bare_electron_affinity_eV": 3.79}, "fit": "3 cells of BAs(110) on 3 of CuAlO₂(01-12), with [1-1-2] along [01-1-1], in 50.0 Å² and 180 atoms; the film is strained by +2.7% and +0.4% in the plane and −0.2% along its normal", "values": {"valence_offset_eV": 1.11, "conduction_offset_eV": -0.63, "work_of_separation_J_per_m2": 0.49, "shortest_distance_across_A": 1.47, "interface_dipole_eV": 0.73, "alignment": "straddling (type I), with the lower conduction edge in BAs and the higher valence edge in BAs"}, "standard_errors": {}, "definitions": {"valence_offset_eV": "The film's valence edge less the substrate's.", "conduction_offset_eV": "The film's conduction edge less the substrate's.", "work_of_separation_J_per_m2": "The energy to part the interface into two relaxed slabs, with the film still strained.", "shortest_distance_across_A": "The shortest distance between an atom of the substrate and one of the film.", "interface_dipole_eV": "How far joining raises the film's levels against the substrate's, from where a common vacuum level puts them."}, "search": ["the learned potential PET-MAD, with D3's dispersion, relaxed 32 placings, and has a work of separation of 0.61 J/m² for this one", "CuAlO₂ ends, before relaxing and in one cell of its face, in O, CuAl at 0.5 Å, O at 1.0 Å, O at 2.4 Å", "BAs ends, before relaxing and in one cell of its face, in BAs, BAs at 1.7 Å"], "other_endings": [], "bonding": "shortest distance across 1.47 Å (B–O, the film's atom first); contacts within 1.17 times their covalent radii and 0.7 Å of both atoms' shortest: B–O 2.0 per nm² at 1.47 Å, B–Cu 2.0 per nm² at 2.13 Å, As–Cu 4.0 per nm² at 2.23–2.52 Å", "structure": {"cell_A": [[0.0, 5.881, 0.0], [-8.503, 0.0, 0.0], [0.0, 0.0, 56.0]], "symbols": "O Cu Al O O Cu Al O O Cu Al O O Cu Al O O Cu Al O O Cu Al O O Cu Al O O Cu Al O O Cu Al O O Cu Al O O Cu Al O O Cu Al O O Cu Al O O Cu Al O O Cu Al O O Cu Al O O Cu Al O O Cu Al O O Cu Al O O Cu Al O O Cu Al O O Cu Al O O Cu Al O O Cu Al O B As B As B As B As B As B As B As B As B As B As B As B As B As B As B As B As B As B As B As B As B As B As B As B As B As B As B As B As B As B As B As B As B As B As B As B As B As B As B As B As B As B As", "substrate_atoms": 96, "positions_from_the_learned_potential_A": [[-4.25, 2.82, 7.16], [-4.25, 1.03, 7.65], [-5.67, 3.79, 7.73], [-4.25, 5.09, 8.07], [-5.67, 3.54, 9.56], [-5.67, 1.75, 10.03], [-4.25, 4.71, 10.0], [-5.67, 5.85, 10.51], [-4.25, 4.25, 11.86], [-4.25, 2.47, 12.37], [-5.67, 5.41, 12.37], [-4.25, 0.68, 12.89], [-5.67, 4.94, 14.21], [-5.67, 3.15, 14.73], [-4.25, 0.21, 14.73], [-5.67, 1.36, 15.24], [-4.25, 5.62, 16.57], [-4.25, 3.83, 17.08], [-5.67, 0.89, 17.08], [-4.25, 2.04, 17.6], [-5.67, 0.42, 18.92], [-5.67, 4.51, 19.44], [-4.25, 1.57, 19.44], [-5.67, 2.73, 19.95], [-4.25, 1.12, 21.29], [-4.24, 5.21, 21.75], [-5.67, 2.27, 21.77], [-4.26, 3.45, 22.32], [-5.69, 1.85, 23.55], [-5.47, 0.63, 24.92], [-4.2, 3.0, 24.12], [-5.59, 3.38, 25.3], [-1.42, 2.82, 7.16], [-1.42, 1.03, 7.65], [-2.83, 3.79, 7.73], [-1.42, 5.09, 8.07], [-2.84, 3.54, 9.56], [-2.83, 1.75, 10.03], [-1.42, 4.71, 10.0], [-2.83, 5.85, 10.51], [-1.42, 4.25, 11.86], [-1.42, 2.47, 12.37], [-2.83, 5.41, 12.37], [-1.42, 0.68, 12.89], [-2.83, 4.94, 14.21], [-2.83, 3.15, 14.73], [-1.42, 0.21, 14.73], [-2.83, 1.36, 15.24], [-1.42, 5.62, 16.57], [-1.42, 3.83, 17.08], [-2.83, 0.89, 17.08], [-1.42, 2.04, 17.6], [-2.83, 0.42, 18.92], [-2.83, 4.51, 19.44], [-1.42, 1.57, 19.44], [-2.83, 2.73, 19.97], [-1.41, 1.1, 21.31], [-1.4, 5.19, 21.79], [-2.83, 2.24, 21.82], [-1.42, 3.4, 22.32], [-2.85, 1.8, 23.7], [-2.84, 0.09, 24.69], [-1.43, 3.08, 24.18], [-2.86, 4.09, 24.66], [-7.09, 2.82, 7.16], [-7.09, 1.03, 7.65], [-0.0, 3.79, 7.73], [-7.09, 5.09, 8.07], [-0.0, 3.54, 9.56], [-8.5, 1.75, 10.03], [-7.09, 4.71, 10.0], [-0.0, 5.85, 10.51], [-7.09, 4.25, 11.86], [-7.09, 2.47, 12.37], [0.0, 5.41, 12.37], [-7.09, 0.68, 12.89], [-8.5, 4.94, 14.21], [0.0, 3.15, 14.73], [-7.09, 0.21, 14.73], [0.0, 1.36, 15.24], [-7.09, 5.62, 16.57], [-7.09, 3.83, 17.08], [-8.5, 0.89, 17.08], [-7.09, 2.04, 17.6], [0.0, 0.42, 18.92], [0.0, 4.51, 19.44], [-7.09, 1.57, 19.44], [-0.0, 2.73, 19.97], [-7.1, 1.12, 21.29], [-7.11, 5.22, 21.78], [-0.01, 2.26, 21.81], [-7.07, 3.44, 22.31], [-8.5, 1.81, 23.74], [-8.46, 0.01, 24.17], [-7.09, 2.98, 24.12], [-8.44, 4.11, 24.6], [-0.05, 4.9, 48.33], [-7.7, 0.81, 48.84], [-5.57, 3.7, 47.04], [-7.66, 3.67, 47.03], [-8.41, 4.69, 45.34], [-7.69, 0.76, 45.35], [-8.4, 1.74, 43.66], [-7.68, 3.7, 43.66], [-8.4, 4.68, 41.98], [-7.68, 0.76, 41.98], [-8.4, 1.74, 40.29], [-7.68, 3.7, 40.29], [-8.4, 4.68, 38.6], [-7.68, 0.76, 38.6], [-5.57, 3.7, 36.92], [-7.68, 3.7, 36.92], [-8.4, 4.68, 35.23], [-7.68, 0.76, 35.23], [-8.4, 1.74, 33.54], [-7.68, 3.7, 33.54], [-8.4, 4.68, 31.86], [-7.68, 0.76, 31.86], [-8.41, 1.74, 30.2], [-7.68, 3.69, 30.22], [-8.45, 4.7, 28.59], [-7.64, 0.71, 28.55], [-8.49, 1.87, 27.21], [-7.66, 3.63, 27.12], [-2.88, 2.94, 48.33], [-2.04, 4.73, 48.84], [-8.41, 1.74, 47.04], [-1.99, 1.71, 47.03], [-2.74, 2.73, 45.34], [-2.02, 4.68, 45.35], [-2.73, 5.66, 43.66], [-2.01, 1.74, 43.66], [-2.73, 2.72, 41.98], [-2.01, 4.68, 41.98], [-2.73, 5.66, 40.29], [-2.01, 1.74, 40.29], [-2.73, 2.72, 38.6], [-2.01, 4.68, 38.6], [-8.4, 1.74, 36.92], [-2.01, 1.74, 36.92], [-2.73, 2.72, 35.23], [-2.01, 4.68, 35.23], [-2.73, 5.66, 33.54], [-2.01, 1.74, 33.54], [-2.73, 2.72, 31.86], [-2.01, 4.68, 31.86], [-2.74, 5.67, 30.17], [-2.02, 1.74, 30.16], [-2.74, 2.72, 28.46], [-2.02, 4.67, 28.46], [-2.81, 5.83, 27.01], [-1.94, 1.78, 26.71], [-5.72, 0.98, 48.33], [-4.87, 2.77, 48.84], [-2.74, 5.66, 47.04], [-4.83, 5.63, 47.03], [-5.57, 0.77, 45.34], [-4.85, 2.72, 45.35], [-5.57, 3.7, 43.66], [-4.85, 5.66, 43.66], [-5.57, 0.76, 41.98], [-4.85, 2.72, 41.98], [-5.57, 3.7, 40.29], [-4.85, 5.66, 40.29], [-5.57, 0.76, 38.6], [-4.85, 2.72, 38.6], [-2.73, 5.66, 36.92], [-4.85, 5.66, 36.92], [-5.57, 0.76, 35.23], [-4.85, 2.72, 35.23], [-5.57, 3.7, 33.54], [-4.85, 5.66, 33.54], [-5.57, 0.76, 31.86], [-4.85, 2.72, 31.86], [-5.56, 3.7, 30.13], [-4.84, 5.67, 30.19], [-5.55, 0.78, 28.53], [-4.84, 2.72, 28.4], [-5.64, 3.77, 26.71], [-4.85, 5.68, 26.86]], "relaxed_positions_A": [[-4.25, 2.82, 7.16], [-4.25, 1.03, 7.65], [-5.67, 3.79, 7.73], [-4.25, 5.09, 8.07], [-5.67, 3.54, 9.56], [-5.67, 1.75, 10.03], [-4.25, 4.71, 10.0], [-5.67, 5.85, 10.51], [-4.25, 4.25, 11.86], [-4.25, 2.47, 12.37], [-5.67, 5.41, 12.37], [-4.25, 0.68, 12.89], [-5.67, 4.94, 14.21], [-5.67, 3.15, 14.73], [-4.25, 0.21, 14.73], [-5.67, 1.36, 15.24], [-4.25, 5.62, 16.57], [-4.25, 3.83, 17.08], [-5.67, 0.89, 17.08], [-4.25, 2.04, 17.6], [-5.67, 0.42, 18.92], [-5.67, 4.51, 19.44], [-4.25, 1.57, 19.44], [-5.67, 2.73, 19.95], [-4.24, 1.11, 21.29], [-4.25, 5.2, 21.73], [-5.66, 2.26, 21.78], [-4.26, 3.45, 22.32], [-5.68, 1.85, 23.57], [-5.46, 0.62, 24.95], [-4.17, 3.02, 24.14], [-5.55, 3.35, 25.35], [-1.42, 2.82, 7.16], [-1.42, 1.03, 7.65], [-2.83, 3.79, 7.73], [-1.42, 5.09, 8.07], [-2.84, 3.54, 9.56], [-2.83, 1.75, 10.03], [-1.42, 4.71, 10.0], [-2.83, 5.85, 10.51], [-1.42, 4.25, 11.86], [-1.42, 2.47, 12.37], [-2.83, 5.41, 12.37], [-1.42, 0.68, 12.89], [-2.83, 4.94, 14.21], [-2.83, 3.15, 14.73], [-1.42, 0.21, 14.73], [-2.83, 1.36, 15.24], [-1.42, 5.62, 16.57], [-1.42, 3.83, 17.08], [-2.83, 0.89, 17.08], [-1.42, 2.04, 17.6], [-2.83, 0.42, 18.92], [-2.83, 4.51, 19.44], [-1.42, 1.57, 19.44], [-2.84, 2.72, 19.97], [-1.41, 1.11, 21.3], [-1.39, 5.19, 21.73], [-2.83, 2.24, 21.82], [-1.42, 3.42, 22.26], [-2.82, 1.84, 23.71], [-2.73, 0.16, 25.0], [-1.43, 3.15, 24.1], [-2.84, 4.16, 24.63], [-7.09, 2.82, 7.16], [-7.09, 1.03, 7.65], [-0.0, 3.79, 7.73], [-7.09, 5.09, 8.07], [-0.0, 3.54, 9.56], [-8.5, 1.75, 10.03], [-7.09, 4.71, 10.0], [-0.0, 5.85, 10.51], [-7.09, 4.25, 11.86], [-7.09, 2.47, 12.37], [0.0, 5.41, 12.37], [-7.09, 0.68, 12.89], [-8.5, 4.94, 14.21], [0.0, 3.15, 14.73], [-7.09, 0.21, 14.73], [0.0, 1.36, 15.24], [-7.09, 5.62, 16.57], [-7.09, 3.83, 17.08], [-8.5, 0.89, 17.08], [-7.09, 2.04, 17.6], [0.0, 0.42, 18.92], [0.0, 4.51, 19.44], [-7.09, 1.57, 19.44], [0.0, 2.73, 19.96], [-7.09, 1.12, 21.29], [-7.1, 5.21, 21.76], [0.0, 2.27, 21.8], [-7.05, 3.44, 22.3], [-8.51, 1.86, 23.73], [-8.47, 0.06, 24.12], [-7.09, 3.01, 24.12], [-8.45, 4.17, 24.47], [-0.06, 4.82, 48.39], [-7.72, 0.73, 48.9], [-5.58, 3.62, 47.1], [-7.67, 3.59, 47.1], [-8.42, 4.61, 45.4], [-7.7, 0.69, 45.41], [-8.41, 1.66, 43.72], [-7.69, 3.62, 43.72], [-8.41, 4.6, 42.04], [-7.69, 0.68, 42.04], [-8.41, 1.66, 40.35], [-7.69, 3.62, 40.35], [-8.41, 4.6, 38.66], [-7.69, 0.68, 38.66], [-5.58, 3.62, 36.98], [-7.69, 3.62, 36.98], [-8.41, 4.6, 35.29], [-7.69, 0.68, 35.29], [-8.41, 1.66, 33.6], [-7.69, 3.62, 33.6], [-8.41, 4.6, 31.92], [-7.69, 0.68, 31.92], [-8.42, 1.67, 30.25], [-7.69, 3.61, 30.26], [-8.46, 4.62, 28.63], [-7.64, 0.62, 28.59], [-8.49, 1.82, 27.29], [-7.71, 3.61, 27.05], [-2.89, 2.86, 48.39], [-2.05, 4.65, 48.9], [-8.42, 1.66, 47.1], [-2.01, 1.63, 47.1], [-2.75, 2.65, 45.4], [-2.03, 4.61, 45.41], [-2.74, 5.58, 43.72], [-2.03, 1.66, 43.72], [-2.74, 2.64, 42.04], [-2.03, 4.6, 42.04], [-2.74, 5.58, 40.35], [-2.03, 1.66, 40.35], [-2.74, 2.64, 38.66], [-2.03, 4.6, 38.66], [-8.41, 1.66, 36.98], [-2.03, 1.66, 36.98], [-2.74, 2.64, 35.29], [-2.03, 4.6, 35.29], [-2.74, 5.58, 33.6], [-2.03, 1.66, 33.6], [-2.74, 2.64, 31.92], [-2.03, 4.6, 31.92], [-2.76, 5.59, 30.25], [-2.03, 1.66, 30.22], [-2.78, 2.65, 28.55], [-2.03, 4.59, 28.55], [-2.82, 5.75, 27.1], [-1.95, 1.72, 26.82], [-5.73, 0.9, 48.39], [-4.88, 2.69, 48.9], [-2.75, 5.58, 47.1], [-4.84, 5.55, 47.1], [-5.58, 0.69, 45.4], [-4.86, 2.65, 45.41], [-5.58, 3.62, 43.72], [-4.86, 5.58, 43.72], [-5.58, 0.68, 42.04], [-4.86, 2.64, 42.04], [-5.58, 3.62, 40.35], [-4.86, 5.58, 40.35], [-5.58, 0.68, 38.66], [-4.86, 2.64, 38.66], [-2.74, 5.58, 36.98], [-4.86, 5.58, 36.98], [-5.58, 0.68, 35.29], [-4.86, 2.64, 35.29], [-5.58, 3.62, 33.6], [-4.86, 5.58, 33.6], [-5.58, 0.68, 31.92], [-4.86, 2.64, 31.92], [-5.57, 3.63, 30.2], [-4.85, 5.59, 30.24], [-5.56, 0.71, 28.59], [-4.86, 2.65, 28.47], [-5.65, 3.7, 26.77], [-4.87, 5.62, 26.91]], "largest_force_eV_per_A": 0.038}, "notes_on_the_results": {"warnings": ["The crystals have begun to react or mix, and the values include that. These atoms have lost at least half of their shortest bonds to their own crystal, and are bonded to the other: 1 Cu of CuAlO₂ (from O to As)."]}, "run_times": ["structure search with the learned potential PET-MAD and D3 (180 atoms): 416 s on 16 vCPUs (AMD EPYC).", "r²SCAN+rVV10 potentials and edges of a bulk crystal in our DFT code, 2 runs (2 to 4 atoms): 4 to 5 s each on 16 vCPUs (AMD EPYC).", "HSE06 band edges of a bulk crystal in our DFT code, 2 runs (2 to 4 atoms): 6 to 8 s each on 16 vCPUs (AMD EPYC, Intel Xeon).", "r²SCAN+rVV10 relaxation of a slab in our DFT code, 3 runs (84 to 180 atoms): 57 to 676 s each on 16 vCPUs (AMD EPYC).", "r²SCAN+rVV10 single point of a slab in our DFT code, 3 runs (84 to 180 atoms): 58 to 328 s each on 16 vCPUs (AMD EPYC, Intel Xeon)."]}